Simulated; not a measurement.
{"series": "Wet etching by HF with acetic acid, with 3 further water molecules: Si–OSiH₃, with OH or CH₃ on the centre", "what_changes": "the number of CH₃ groups on the centre", "about": "These values are gathered from the members' own records, and the series may have further members that aren't given here. A pair of members is compared in the methods that have both. The methods disagree on it if two put it in opposite orders, each by more than any stated margin, and it's otherwise too close to tell if one is within that margin. Signs are counted likewise. A percentage is null where the mean size is within the margin. Agreement between methods doesn't show that they're right.", "quantities": [{"quantity": "the free-energy barrier at 25 °C, in kJ/mol, as the largest rise from the separate reactants, their complex or an intermediate", "methods_and_checks": ["Each cluster is a free molecule, whose name gives the bond that breaks after a dash, or as atoms 1 and 2 of its SMILES, and one step's rate isn't a film's etch rate. The functionals' values are def2-TZVPD single points by PySCF 2.15.1, in SMD water unless another continuum is named, on B3LYP-D4's structures, which a learned potential proposed, and with B3LYP-D4's vibrations. Any CCSD(T) is Psi4 1.11's DLPNO, with MP2's correction to the basis limit and ωB97M-V's solvation. The separate reactants are the cluster alone, and the etchant with its waters, each at 1 mol/L but for water, which is pure. Every method's barrier is along the path whose top is the lowest found by ωB97M-V, though it may start from a minimum beside that path, and every method's highest free energy is on that same path, which needn't be the lowest by the other methods. These calculations missed their check against measurements. ωB97M-V's barriers are 13 kJ/mol (17%) off on average for molecules in water, and order 49 of 53 clearly different pairs rightly, but its differences are about as far off as the measured ones are large. Against films' etch rates it's 27 kJ/mol (30%) off for Si, Ge and their compounds, and 44 (54%) too low for metals' oxides. It orders only 24 of 35 clear pairs of films rightly, and wrongly makes nitride faster than silica in dilute HF, and Ge slower than Si in H₂O₂.", "The etchant's parts start together, and the cost of bringing them together from a dilute bath is left out."], "members": [{"member": "Si(OH)₃–OSiH₃", "note": "Associative. Its zero leaves out the coming together of C₂H₄O₂ and HF from a dilute bath, whose free energy is +5 kJ/mol by ωB97M-V at 1 mol/L, from three waters round each. Its record lists a doubt.", "ωB97M-V": 46.2, "PBE0-D3(BJ)": 47.1, "r²SCAN-D4": 39.1, "LC-ωPBE-D3(BJ)": 49.0, "ωB97M-V in C-PCM": 54.7}, {"member": "Si(CH₃)(OH)₂–OSiH₃", "note": "Associative. Its zero leaves out the coming together of C₂H₄O₂ and HF from a dilute bath, whose free energy is +5 kJ/mol by ωB97M-V at 1 mol/L, from three waters round each.", "ωB97M-V": 59.0, "PBE0-D3(BJ)": 59.0, "r²SCAN-D4": 50.1, "LC-ωPBE-D3(BJ)": 61.4, "ωB97M-V in C-PCM": 67.1}, {"member": "Si(CH₃)₃–OSiH₃", "note": "Direct. Its zero leaves out the coming together of C₂H₄O₂ and HF from a dilute bath, whose free energy is +5 kJ/mol by ωB97M-V at 1 mol/L, from three waters round each.", "ωB97M-V": 91.9, "PBE0-D3(BJ)": 98.0, "r²SCAN-D4": 92.0, "LC-ωPBE-D3(BJ)": 94.5, "ωB97M-V in C-PCM": 108.7}], "agreement": {"margin": 4.0, "all methods": {"on_each_member's_sign": {"agree": 3, "disagree": 0}, "on_each_pair's_order": {"agree": 3, "disagree": 0}}, "PBE0-D3(BJ) against ωB97M-V": {"on_each_member's_sign": {"agree": 3, "disagree": 0}, "on_each_pair's_order": {"agree": 3, "disagree": 0}, "mean_difference": 2.33, "mean_absolute_difference_as_percent_of_the_mean_size": 3.6, "mean_absolute_difference_in_changes_between_members_as_percent_of_their_mean_size": 13.3}, "r²SCAN-D4 against ωB97M-V": {"on_each_member's_sign": {"agree": 3, "disagree": 0}, "on_each_pair's_order": {"agree": 3, "disagree": 0}, "mean_difference": -5.3, "mean_absolute_difference_as_percent_of_the_mean_size": 8.2, "mean_absolute_difference_in_changes_between_members_as_percent_of_their_mean_size": 19.7}, "LC-ωPBE-D3(BJ) against ωB97M-V": {"on_each_member's_sign": {"agree": 3, "disagree": 0}, "on_each_pair's_order": {"agree": 3, "disagree": 0}, "mean_difference": 2.6, "mean_absolute_difference_as_percent_of_the_mean_size": 4.0, "mean_absolute_difference_in_changes_between_members_as_percent_of_their_mean_size": 0.9}, "ωB97M-V in C-PCM against ωB97M-V": {"on_each_member's_sign": {"agree": 3, "disagree": 0}, "on_each_pair's_order": {"agree": 3, "disagree": 0}, "mean_difference": 11.1, "mean_absolute_difference_as_percent_of_the_mean_size": 16.9, "mean_absolute_difference_in_changes_between_members_as_percent_of_their_mean_size": 19.0}}}, {"quantity": "the path's highest free energy above the separate reactants at 25 °C, in kJ/mol", "methods_and_checks": ["Each cluster is a free molecule, whose name gives the bond that breaks after a dash, or as atoms 1 and 2 of its SMILES, and one step's rate isn't a film's etch rate. The functionals' values are def2-TZVPD single points by PySCF 2.15.1, in SMD water unless another continuum is named, on B3LYP-D4's structures, which a learned potential proposed, and with B3LYP-D4's vibrations. Any CCSD(T) is Psi4 1.11's DLPNO, with MP2's correction to the basis limit and ωB97M-V's solvation. The separate reactants are the cluster alone, and the etchant with its waters, each at 1 mol/L but for water, which is pure. Every method's barrier is along the path whose top is the lowest found by ωB97M-V, though it may start from a minimum beside that path, and every method's highest free energy is on that same path, which needn't be the lowest by the other methods. These calculations missed their check against measurements. ωB97M-V's barriers are 13 kJ/mol (17%) off on average for molecules in water, and order 49 of 53 clearly different pairs rightly, but its differences are about as far off as the measured ones are large. Against films' etch rates it's 27 kJ/mol (30%) off for Si, Ge and their compounds, and 44 (54%) too low for metals' oxides. It orders only 24 of 35 clear pairs of films rightly, and wrongly makes nitride faster than silica in dilute HF, and Ge slower than Si in H₂O₂.", "The etchant's parts start together, and the cost of bringing them together from a dilute bath is left out."], "members": [{"member": "Si(OH)₃–OSiH₃", "ωB97M-V": 46.2, "PBE0-D3(BJ)": 47.1, "r²SCAN-D4": 39.1, "LC-ωPBE-D3(BJ)": 49.0, "ωB97M-V in C-PCM": 54.7}, {"member": "Si(CH₃)(OH)₂–OSiH₃", "ωB97M-V": 59.0, "PBE0-D3(BJ)": 59.0, "r²SCAN-D4": 50.1, "LC-ωPBE-D3(BJ)": 61.4, "ωB97M-V in C-PCM": 67.1}, {"member": "Si(CH₃)₃–OSiH₃", "ωB97M-V": 91.9, "PBE0-D3(BJ)": 98.0, "r²SCAN-D4": 92.0, "LC-ωPBE-D3(BJ)": 94.5, "ωB97M-V in C-PCM": 108.7}], "agreement": {"margin": 4.0, "all methods": {"on_each_member's_sign": {"agree": 3, "disagree": 0}, "on_each_pair's_order": {"agree": 3, "disagree": 0}}, "PBE0-D3(BJ) against ωB97M-V": {"on_each_member's_sign": {"agree": 3, "disagree": 0}, "on_each_pair's_order": {"agree": 3, "disagree": 0}, "mean_difference": 2.33, "mean_absolute_difference_as_percent_of_the_mean_size": 3.6, "mean_absolute_difference_in_changes_between_members_as_percent_of_their_mean_size": 13.3}, "r²SCAN-D4 against ωB97M-V": {"on_each_member's_sign": {"agree": 3, "disagree": 0}, "on_each_pair's_order": {"agree": 3, "disagree": 0}, "mean_difference": -5.3, "mean_absolute_difference_as_percent_of_the_mean_size": 8.2, "mean_absolute_difference_in_changes_between_members_as_percent_of_their_mean_size": 19.7}, "LC-ωPBE-D3(BJ) against ωB97M-V": {"on_each_member's_sign": {"agree": 3, "disagree": 0}, "on_each_pair's_order": {"agree": 3, "disagree": 0}, "mean_difference": 2.6, "mean_absolute_difference_as_percent_of_the_mean_size": 4.0, "mean_absolute_difference_in_changes_between_members_as_percent_of_their_mean_size": 0.9}, "ωB97M-V in C-PCM against ωB97M-V": {"on_each_member's_sign": {"agree": 3, "disagree": 0}, "on_each_pair's_order": {"agree": 3, "disagree": 0}, "mean_difference": 11.1, "mean_absolute_difference_as_percent_of_the_mean_size": 16.9, "mean_absolute_difference_in_changes_between_members_as_percent_of_their_mean_size": 19.0}}}]}